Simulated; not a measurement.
{"series": "Ti clusters on Ru(0001), with a quarter layer of O in hcp hollows (2×2)", "what_changes": "the number of atoms", "about": "These values are gathered from the members' own records, and the series may have further members that aren't given here. A pair of members is compared in the methods that have both. The methods disagree on it if two put it in opposite orders, each by more than any stated margin, and it's otherwise too close to tell if one is within that margin. Signs are counted likewise. A percentage is null where the mean size is within the margin. Agreement between methods doesn't show that they're right.", "quantities": [{"quantity": "energy per atom over the bulk metal, in eV", "methods_and_checks": ["Slab DFT in our DFT code, on the lowest flat and heaped clusters that a search with learned potentials and DFT found. Each semilocal method relaxed those, and any hybrid's or VASP's values are single points. A positive binding is a gain. One that breaks or much stretches a bond of the slab counts as reacted, and is used only where no other was found, or where most clusters react. A cluster is heaped if an atom sits on top of others, or stands over 1.2 Å above one and clearly further from the slab, so an upright one counts. Any other is called flat, and can be tilted, puckered or even three-dimensional. Either may be a saddle. This method missed our own marks against measurements. In r²SCAN+rVV10, dimers' binding on metals had a median error of 47% (0.09 eV; always guessing the measured median gives 34%), too strong in 6 of 14, with the right sign in 10 of 11 changes over 0.1 eV. Lone atoms' binding, nearly all on metals, had a median error of 26% (0.53 eV; always guessing the measured median gives 15%), too strong in 21 of 26, with the right sign in 48 of 62 changes over 0.1 eV. Whether the flat cluster of six is the lower gave the observed wetting in 50 of 59 pairs, and wrongly said 'wets' in 9 and 'does not wet' in 0, while guessing that metals alone are wetted gets 50. No nitride, silica or passivated face was among these. The search can miss a form's lowest cluster, and the slab, its mesh or a sheet's cell can be too small. A search of twice the effort from another seed, on 25 random pairs whose surface mostly stays intact, ended over 0.1 eV lower for 8 of 129 structures and as much higher for 1 (by at most 1.2 eV, or 11% of that one's binding against free atoms). It found 6 forms that the first hadn't, and missed 3. With a denser mesh (and a metal one layer thicker) or a wider sheet, the binding per atom of 12 clusters of four against free atoms moved by at most 0.09 eV (2%). Heaped less flat moved by at most 0.11 eV (10% of its mean size), but for one case whose new search missed the lowest heap, by 2.0 eV."], "members": [{"member": "2 atoms", "note": "The surface reacts, and a lower structure may well have been missed.", "r²SCAN+rVV10": -2.46, "RPBE": -2.41, "PBEsol": -2.19}, {"member": "3 atoms", "note": "The surface reacts, and a lower structure may well have been missed.", "r²SCAN+rVV10": -2.73, "RPBE": -2.58, "PBEsol": -2.46}], "agreement": {"margin": 0.04, "all methods": {"on_each_member's_sign": {"agree": 2, "disagree": 0}, "on_each_pair's_order": {"agree": 1, "disagree": 0}}, "RPBE against r²SCAN+rVV10": {"on_each_member's_sign": {"agree": 2, "disagree": 0}, "on_each_pair's_order": {"agree": 1, "disagree": 0}, "mean_difference": 0.1, "mean_absolute_difference_as_percent_of_the_mean_size": 3.9, "mean_absolute_difference_in_changes_between_members_as_percent_of_their_mean_size": 37.0}, "PBEsol against r²SCAN+rVV10": {"on_each_member's_sign": {"agree": 2, "disagree": 0}, "on_each_pair's_order": {"agree": 1, "disagree": 0}, "mean_difference": 0.27, "mean_absolute_difference_as_percent_of_the_mean_size": 10.4, "mean_absolute_difference_in_changes_between_members_as_percent_of_their_mean_size": 0.0}}}]}